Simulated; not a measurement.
{"material": "Fm-3m NdS(100) on R3m MoS₂(0001)", "family": "metals on semiconductors and insulators", "design": {"substrate": "MoS2 R3m", "film": "NdS", "fit": 1}, "method": "One abrupt interface between two stoichiometric slabs in vacuum, at 0 K, with the film strained to the substrate. Indices are on the axes of each space group's standard setting. Each crystal was relaxed beforehand in r²SCAN+rVV10 in VASP. The learned potential PET-MAD ranked its faces and endings, and with D3 chose the arrangement, and but for magnetic metals and some other magnets set the film's thinning and inner displacements and each slab's far face, which DFT holds as they are. r²SCAN+rVV10 in our DFT code (PAW, 480 eV, dipole correction) relaxed up to 6 Å on each side of the interface, and the same atoms of each slab alone, for up to three pairs of endings. The values are those of the pair with the highest work of separation less the cost of its two cuts, which is the potential's less what the bare slabs gain in DFT. Band edges are those of the unstrained bulk crystals in HSE06, plus any spin–orbit shift from r²SCAN in VASP, lined up by the atoms' potentials in each slab's middle, and followed to the interface along any field there.", "check_against_measurements": {"summary": "The barriers were compared with published measurements on 249 pairs, whatever face was measured and with a pair's two barriers related by its measured gap, and were 0.45 eV off for electrons and 0.53 for holes (root mean square), with the largest misses on wide gaps. Their differences between two substrates under one metal beat predicting none, though for electrons only narrowly without the gaps of over 5 eV, but those between two metals on one substrate didn't: they were 0.44 eV off against 0.38, though 70% of those measured at 0.2 eV or more had the right sign. The works were compared with those of 62 pairs, mostly from liquid drops on ceramics or glass and then raised by 28% (the median by which the solid metals' calculated surface energies exceed their liquids' measured surface tensions), and were 0.76 J/m² too high on average, most of all on nitrides, SiC and diamond, and their differences were worse than predicting none (1.04 against 0.54 J/m²). The dipole is unchecked. Where two metals' barriers were calculated to differ by 0.65 eV or more, the measured difference was typically a third of that, so a ranking of metals is the calculation's, and may not hold in real contacts. The 25 electron barriers that were calculated at 0.6 eV or less, with 1.5 eV or more for holes, were 0.5 eV too low on average. About a fifth of the library was added after this comparison: most of its magnets, ordered alloys and semimetals, every crystal of over 24 atoms, and those with Pr, Nd or a noble gas. Eleven electron barriers with those metals, seven of them Cr's, were then 0.77 eV off, or 0.43 without Cr on BN, which was 2.2 eV too low. Three more were stopped unfinished.", "properties": {"electron barrier": {"bar": "missed, with an error in a change of substrate of 0.63 eV, against a bar of 0.40 and 1.31 for predicting no change", "least_change_taken_as_resolved": "0.65 eV"}, "hole barrier": {"bar": "missed, with an error in a change of substrate of 0.80 eV, against a bar of 0.40 and 1.71 for predicting no change", "least_change_taken_as_resolved": "0.8 eV"}}, "failed": {"a barrier's change between two metals on one substrate": "an error of 0.44 eV, against a bar of 0.40 and 0.38 for predicting no change", "work of separation": "an error in a change of 1.04 J/m², against a bar of 0.45 and 0.54 for predicting no change"}}, "warnings": ["The 4f electrons of Nd are held in the core, as for a trivalent atom, by pslibrary's PAW files with an added f projector that was set by agreement with VASP.", "Nothing tests how far the two crystals would react in time, or whether this interface could be grown. Other faces, endings or oxygen contents can give very different values."], "caution": "Some of these results are doubtful; see the notes after them.", "substrate": {"formula": "MoS2", "space_group": "R3m", "lattice_lengths_A": [3.178, 3.178, 18.608], "face": "(0001)", "cells_in_the_ending": 1, "outer_planes_before_relaxing": "S, Mo at 1.6 Å", "on_the_relaxed_bare_face": "each element's outermost atom lies at a depth of 0.0 Å for S and 1.6 Å for Mo", "hse06_gap_eV": 1.41, "r2scan_rvv10_gap_without_spin_orbit_coupling_eV": 1.02, "spin_orbit_coupling_included": true, "bare_ionisation_energy_eV": 5.74, "bare_electron_affinity_eV": 4.33}, "film": {"formula": "NdS", "space_group": "Fm-3m", "lattice_lengths_A": [5.735, 5.735, 5.735], "face": "(100)", "cells_in_the_ending": 1, "outer_planes_before_relaxing": "NdS, NdS at 2.9 Å", "on_the_relaxed_bare_face": "each element's outermost atom lies at a depth of 0.0 Å for S and 0.4 Å for Nd", "note": "The lattice lengths are the unstrained crystal's, and the bare levels the strained film's.", "bare_work_function_eV": 2.45}, "fit": "5 cells of NdS(100) on 9 of MoS₂(0001), with [001] along [10-10], in 78.7 Å² and 158 atoms; the film is strained by −0.3% and −4.0% in the plane and +0.5% along its normal", "values": {"electron_barrier_eV": 0.4, "hole_barrier_eV": 1.01, "work_of_separation_J_per_m2": 0.74, "shortest_distance_across_A": 2.88, "interface_dipole_eV": -2.27}, "standard_errors": {}, "definitions": {"electron_barrier_eV": "The substrate's conduction edge less the Fermi level.", "hole_barrier_eV": "The Fermi level less the substrate's valence edge.", "work_of_separation_J_per_m2": "The energy to part the interface into two relaxed slabs, with the film still strained.", "shortest_distance_across_A": "The shortest distance between an atom of the substrate and one of the film.", "interface_dipole_eV": "How far joining raises the film's levels against the substrate's, from where a common vacuum level puts them."}, "search": ["the learned potential PET-MAD, with D3's dispersion, relaxed 32 placings, and has a work of separation of 1.32 J/m² for this one", "MoS₂ ends, before relaxing and in one cell of its face, in S, Mo at 1.6 Å", "NdS ends, before relaxing and in one cell of its face, in NdS, NdS at 2.9 Å", "the potential has no spin, and was given La in place of Nd"], "other_endings": [], "bonding": "shortest distance across 2.88 Å (Nd–S, the film's atom first); contacts within 1.17 times their covalent radii and 0.7 Å of both atoms' shortest: Nd–S 14.0 per nm² at 2.88–3.45 Å", "structure": {"cell_A": [[0.0, 5.504, 0.0], [-14.299, -2.752, 0.0], [0.0, 0.0, 50.4]], "symbols": "S Mo S S Mo S S Mo S S Mo S S Mo S S Mo S S Mo S S Mo S S Mo S S Mo S S Mo S S Mo S S Mo S S Mo S S Mo S S Mo S S Mo S S Mo S S Mo S S Mo S S Mo S S Mo S S Mo S S Mo S S Mo S S Mo S S Mo S S Mo S S Mo S S Mo S S Mo S S Mo S S Mo S S Mo S S Mo S S Mo S Nd S Nd S Nd S Nd S Nd S Nd S Nd S Nd S Nd S Nd S Nd S Nd S Nd S Nd S Nd S Nd S Nd S Nd S Nd S Nd S Nd S Nd S Nd S Nd S Nd S", "substrate_atoms": 108, "positions_from_the_learned_potential_A": [[-11.12, 0.93, 6.9], [-11.12, 2.76, 8.45], [-11.12, 0.93, 10.01], [-12.71, 0.0, 13.04], [-12.71, 1.83, 14.6], [-12.71, 0.0, 16.15], [-12.71, 1.83, 19.24], [-11.12, 0.92, 20.8], [-12.71, 1.83, 22.35], [-11.13, 0.91, 25.35], [-11.1, 2.75, 26.93], [-11.13, 0.91, 28.47], [-7.95, 0.93, 6.9], [-7.95, 2.76, 8.45], [-7.95, 0.93, 10.01], [-9.53, 0.0, 13.04], [-9.53, 1.83, 14.6], [-9.53, 0.0, 16.15], [-9.53, 1.83, 19.24], [-7.94, 0.92, 20.8], [-9.53, 1.83, 22.35], [-7.94, 0.92, 25.36], [-7.94, 2.78, 26.94], [-7.94, 0.89, 28.44], [-9.53, -1.83, 6.9], [-9.54, 0.01, 8.45], [-9.53, -1.82, 10.01], [-11.12, 2.75, 13.04], [-11.12, -0.92, 14.6], [-11.12, 2.75, 16.15], [-11.12, -0.92, 19.24], [-9.53, 3.67, 20.8], [-11.12, -0.92, 22.35], [-9.52, 3.65, 25.34], [-9.54, -0.03, 26.9], [-9.54, -1.83, 28.54], [-4.77, 0.93, 6.9], [-4.77, 2.76, 8.45], [-4.77, 0.93, 10.01], [-6.36, 0.0, 13.04], [-6.36, 1.83, 14.6], [-6.36, 0.0, 16.15], [-6.36, 1.83, 19.24], [-4.77, 0.92, 20.8], [-6.36, 1.83, 22.35], [-4.75, 0.91, 25.35], [-4.78, 2.75, 26.93], [-4.75, 0.91, 28.47], [-6.36, 3.68, 6.9], [-6.36, 0.01, 8.45], [-6.36, 3.68, 10.01], [-7.94, 2.75, 13.04], [-7.94, -0.92, 14.6], [-7.94, 2.75, 16.15], [-7.94, -0.92, 19.24], [-6.36, 3.67, 20.8], [-7.94, -0.92, 22.35], [-6.35, 3.65, 25.34], [-6.34, -0.03, 26.9], [-6.33, 3.68, 28.55], [-1.59, 0.93, 6.9], [-1.59, 2.76, 8.45], [-1.59, 0.93, 10.01], [-3.18, 0.0, 13.04], [-3.18, 1.83, 14.6], [-3.18, 0.0, 16.15], [-3.18, 1.83, 19.24], [-1.59, 0.92, 20.8], [-3.18, 1.83, 22.35], [-1.56, 0.91, 25.38], [-1.6, 2.74, 26.95], [-1.57, 0.89, 28.52], [-3.18, 3.68, 6.9], [-3.18, 0.01, 8.45], [-3.18, 3.68, 10.01], [-4.77, 2.75, 13.04], [-4.77, 4.59, 14.6], [-4.77, 2.75, 16.15], [-4.77, -0.92, 19.24], [-3.18, 3.67, 20.8], [-4.77, -0.92, 22.35], [-3.17, 3.65, 25.36], [-3.15, -0.02, 26.92], [-3.23, 3.68, 28.52], [-12.71, -1.83, 6.9], [-12.71, 0.01, 8.45], [-12.71, -1.82, 10.01], [-0.0, 0.0, 13.04], [-0.0, 1.83, 14.6], [-14.3, -2.75, 16.15], [-0.0, 1.83, 19.24], [-12.71, -1.83, 20.8], [-14.3, -0.92, 22.35], [-12.7, -1.85, 25.36], [-12.72, -0.02, 26.92], [-12.64, -1.82, 28.52], [-0.0, 3.68, 6.9], [-0.0, 0.01, 8.45], [-0.0, 3.68, 10.01], [-1.59, 2.75, 13.04], [-1.59, 4.59, 14.6], [-1.59, 2.75, 16.15], [-1.59, 4.59, 19.24], [-0.0, 3.67, 20.8], [-1.59, 4.59, 22.35], [-0.01, 3.66, 25.37], [-14.27, 2.74, 26.95], [-0.01, 3.64, 28.52], [-2.23, 2.41, 43.21], [-2.23, -0.35, 43.5], [-2.22, -0.35, 40.38], [-2.23, 2.4, 40.35], [-2.22, 2.4, 37.4], [-2.22, -0.35, 37.4], [-2.22, -0.35, 34.49], [-13.66, 2.41, 34.29], [-2.19, 2.42, 30.97], [-2.23, -0.33, 31.61], [-7.95, 2.41, 43.21], [-7.95, -0.35, 43.5], [-7.94, -0.35, 40.38], [-7.95, 2.4, 40.35], [-7.94, 2.4, 37.4], [-7.94, -0.35, 37.4], [-7.94, -0.35, 34.48], [-5.09, -0.35, 34.29], [-7.94, 2.45, 30.87], [-7.94, -0.31, 31.6], [-5.09, -0.35, 43.21], [-5.09, 2.41, 43.5], [-5.08, 2.4, 40.38], [-5.09, -0.35, 40.35], [-5.08, -0.35, 37.4], [-5.08, 2.4, 37.4], [-5.09, 2.4, 34.48], [-2.23, 2.41, 34.29], [-5.08, -0.39, 31.14], [-5.08, 2.37, 31.59], [-13.67, 2.41, 43.21], [-13.67, -0.35, 43.5], [-13.66, -0.35, 40.38], [-13.67, 2.4, 40.35], [-13.66, 2.4, 37.4], [-13.66, -0.35, 37.4], [-13.67, -0.35, 34.49], [-10.81, -0.35, 34.29], [-13.7, 2.42, 30.97], [-13.65, -0.33, 31.61], [-10.81, -0.35, 43.21], [-10.81, 2.41, 43.5], [-10.8, 2.4, 40.38], [-10.81, -0.35, 40.35], [-10.8, -0.35, 37.4], [-10.8, 2.4, 37.4], [-10.8, 2.4, 34.48], [-7.95, 2.41, 34.31], [-10.8, -0.39, 31.13], [-10.81, 2.37, 31.59]], "relaxed_positions_A": [[-11.12, 0.93, 6.9], [-11.12, 2.76, 8.45], [-11.12, 0.93, 10.01], [-12.71, 0.0, 13.04], [-12.71, 1.83, 14.6], [-12.71, 0.0, 16.15], [-12.71, 1.83, 19.24], [-11.12, 0.92, 20.8], [-12.71, 1.83, 22.35], [-11.13, 0.89, 25.41], [-11.1, 2.7, 26.99], [-11.11, 0.84, 28.54], [-7.95, 0.93, 6.9], [-7.95, 2.76, 8.45], [-7.95, 0.93, 10.01], [-9.53, 0.0, 13.04], [-9.53, 1.83, 14.6], [-9.53, 0.0, 16.15], [-9.53, 1.83, 19.24], [-7.94, 0.92, 20.8], [-9.53, 1.83, 22.35], [-7.94, 0.91, 25.42], [-7.94, 2.8, 26.94], [-7.94, 0.93, 28.45], [-9.53, -1.83, 6.9], [-9.54, 0.01, 8.45], [-9.53, -1.82, 10.01], [-11.12, 2.75, 13.04], [-11.12, -0.92, 14.6], [-11.12, 2.75, 16.15], [-11.12, -0.92, 19.24], [-9.53, 3.67, 20.8], [-11.12, -0.92, 22.35], [-9.55, 3.62, 25.39], [-9.56, -0.07, 26.95], [-9.56, -1.84, 28.6], [-4.77, 0.93, 6.9], [-4.77, 2.76, 8.45], [-4.77, 0.93, 10.01], [-6.36, 0.0, 13.04], [-6.36, 1.83, 14.6], [-6.36, 0.0, 16.15], [-6.36, 1.83, 19.24], [-4.77, 0.92, 20.8], [-6.36, 1.83, 22.35], [-4.76, 0.89, 25.41], [-4.78, 2.7, 26.99], [-4.77, 0.84, 28.55], [-6.36, 3.68, 6.9], [-6.36, 0.01, 8.45], [-6.36, 3.68, 10.01], [-7.94, 2.75, 13.04], [-7.94, -0.92, 14.6], [-7.94, 2.75, 16.15], [-7.94, -0.92, 19.24], [-6.36, 3.67, 20.8], [-7.94, -0.92, 22.35], [-6.33, 3.62, 25.39], [-6.32, -0.06, 26.95], [-6.32, 3.67, 28.6], [-1.59, 0.93, 6.9], [-1.59, 2.76, 8.45], [-1.59, 0.93, 10.01], [-3.18, 0.0, 13.04], [-3.18, 1.83, 14.6], [-3.18, 0.0, 16.15], [-3.18, 1.83, 19.24], [-1.59, 0.92, 20.8], [-3.18, 1.83, 22.35], [-1.61, 0.9, 25.4], [-1.57, 2.74, 26.95], [-1.61, 0.94, 28.55], [-3.18, 3.68, 6.9], [-3.18, 0.01, 8.45], [-3.18, 3.68, 10.01], [-4.77, 2.75, 13.04], [-4.77, 4.59, 14.6], [-4.77, 2.75, 16.15], [-4.77, -0.92, 19.24], [-3.18, 3.67, 20.8], [-4.77, -0.92, 22.35], [-3.18, 3.64, 25.43], [-3.18, -0.02, 26.98], [-3.17, 3.61, 28.55], [-12.71, -1.83, 6.9], [-12.71, 0.01, 8.45], [-12.71, -1.82, 10.01], [0.0, 0.0, 13.04], [0.0, 1.83, 14.6], [-14.3, -2.75, 16.15], [0.0, 1.83, 19.24], [-12.71, -1.83, 20.8], [-14.3, -0.92, 22.35], [-12.7, -1.87, 25.43], [-12.7, -0.03, 26.98], [-12.71, -1.89, 28.55], [-0.0, 3.68, 6.9], [-0.0, 0.01, 8.45], [-0.0, 3.68, 10.01], [-1.59, 2.75, 13.04], [-1.59, 4.59, 14.6], [-1.59, 2.75, 16.15], [-1.59, 4.59, 19.24], [0.0, 3.67, 20.8], [-1.59, 4.59, 22.35], [0.02, 3.66, 25.41], [-14.33, 2.75, 26.95], [0.02, 3.69, 28.54], [-2.23, 2.44, 43.02], [-2.23, -0.31, 43.31], [-2.22, -0.31, 40.19], [-2.23, 2.44, 40.17], [-2.23, 2.44, 37.22], [-2.23, -0.32, 37.22], [-2.23, -0.32, 34.37], [-13.66, 2.43, 34.22], [-2.22, 2.43, 31.2], [-2.22, -0.33, 31.54], [-7.95, 2.44, 43.02], [-7.95, -0.31, 43.31], [-7.94, -0.31, 40.19], [-7.95, 2.44, 40.17], [-7.94, 2.44, 37.22], [-7.94, -0.32, 37.22], [-7.94, -0.3, 34.36], [-5.08, -0.32, 34.31], [-7.94, 2.49, 30.88], [-7.94, -0.27, 31.53], [-5.09, -0.31, 43.02], [-5.09, 2.44, 43.31], [-5.08, 2.44, 40.19], [-5.09, -0.31, 40.17], [-5.09, -0.32, 37.22], [-5.09, 2.44, 37.22], [-5.08, 2.44, 34.36], [-2.22, 2.43, 34.23], [-5.09, -0.3, 31.43], [-5.1, 2.45, 31.52], [-13.67, 2.44, 43.02], [-13.67, -0.31, 43.31], [-13.66, -0.31, 40.19], [-13.67, 2.44, 40.17], [-13.66, 2.44, 37.22], [-13.66, -0.32, 37.22], [-13.66, -0.32, 34.36], [-10.8, -0.32, 34.31], [-13.67, 2.43, 31.18], [-13.67, -0.33, 31.53], [-10.81, -0.31, 43.02], [-10.81, 2.44, 43.31], [-10.8, 2.44, 40.19], [-10.81, -0.31, 40.17], [-10.8, -0.32, 37.22], [-10.8, 2.44, 37.22], [-10.8, 2.43, 34.36], [-7.94, 2.45, 34.2], [-10.8, -0.3, 31.43], [-10.79, 2.45, 31.52]], "largest_force_eV_per_A": 0.06}, "notes_on_the_results": {"known_limit": "Against measurements of liquid metals on crystals with a gap, this method's works of separation did worse than predicting no change. They are those of ideal, clean faces, and can be many times the measured ones, above all on diamond, SiC and nitrides. Our DFT code often warns that a k-mesh, which is shifted off Γ, lacks the crystal's symmetry. For 107 bulk crystals with that warning, the HSE06 gaps were within 0.1 eV of VASP's. Its effect on the slabs is untested. "}, "run_times": ["structure search with the learned potential PET-MAD and D3 (158 atoms): 239 s on 16 vCPUs (AMD EPYC).", "r²SCAN+rVV10 potentials and edges of a bulk crystal in our DFT code (3 atoms): 9 s on 16 vCPUs (AMD EPYC).", "HSE06 band edges of a bulk crystal in our DFT code (3 atoms): 17 s on 16 vCPUs (AMD EPYC).", "r²SCAN+rVV10 relaxation of a slab in our DFT code, 3 runs (50 to 158 atoms): 61 to 843 s each on 16 vCPUs (Intel Xeon).", "r²SCAN+rVV10 single point of a slab in our DFT code, 3 runs (50 to 158 atoms): 21 to 253 s each on 16 vCPUs (Intel Xeon)."]}